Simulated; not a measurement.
{"property": "nucleation of a metal on a surface: a small cluster, flat against heaped", "metal": "Mn", "atoms": 2, "substrate": "α-cristobalite SiO₂(101) with 2.4 OSiMe₃ and 2.4 OH per nm²", "series": ["Mn clusters on α-cristobalite SiO₂(101) with 2.4 OSiMe₃ and 2.4 OH per nm², by the number of atoms", "Clusters of 2 atoms on α-cristobalite SiO₂(101) with 2.4 OSiMe₃ and 2.4 OH per nm², by the metal", "Clusters of 2 Mn atoms, by the substrate"], "slab": "The slab was cut from the bulk crystal, with two sheets of tetrahedra. Its lowest layers are held at the bulk's places, and their cut bonds are capped with H. Its top was annealed with the learned potential PET-MAD-S 1.6, and r²SCAN+rVV10 then chose among several forms. SiMe₃ took the place of H in half of the silanols. Its cell has 160 atoms. The groups are crowded, and this is one of several ways to place them.", "method": "Plane-wave PAW DFT, with a dipole correction, a 2×2 k-mesh and 0.03 eV of Gaussian smearing, from which the energies are extrapolated to none. r²SCAN+rVV10 (cutoff 570 eV) chose the structures. PBEsol (510 eV) and rev-vdW-DF2 (510 eV) relaxed those again wherever they give a value, with no wider search. All are on r²SCAN+rVV10's lattice. HSE06+D3(BJ) (510 eV) gives single points on r²SCAN+rVV10's structures. In the DFT code each final energy had a search for lower electronic states with collinear spins, which doesn't try every magnetic order. There is no spin–orbit, zero-point or thermal term, and no vibrations were calculated. The free atom is in each method's lowest state, which needn't be the real atom's.", "search": "The learned potentials PET-MAD-S v1.6.0 and PET-OMat-S v1.0.0 (with D3) and a third one relaxed 406 random, grown and altered starts, some of them as deep as the lone adatom, and any that split or came within 4.3 Å of its periodic image was dropped. r²SCAN+rVV10 at 450 eV on a 1×1 k-mesh shifted off Γ began to relax 32 of their low structures, and went on with 9, of which 5 had the full settings. A potential also chose some of the relaxations' steps, but every structure here ends on DFT's own forces (at most 0.06 eV/Å, or 0.08 in the other relaxed methods).", "definitions": "A cluster is heaped if an atom sits on top of others, or stands over 1.2 Å above one and clearly further from the slab, so an upright one counts. Any other is called flat, and can be tilted, puckered or even three-dimensional. Either may be a saddle. One under which a bond of the slab has parted counts apart, as reacted. Reactions, alloying and defects weren't searched for. But for their difference, the energies are of the lower of flat and heaped, and a positive binding is a gain.", "known_errors": "This method missed our own marks against measurements. In r²SCAN+rVV10, dimers' binding on metals had a median error of 47% (0.09 eV; always guessing the measured median gives 34%), too strong in 6 of 14, with the right sign in 10 of 11 changes over 0.1 eV. Lone atoms' binding, nearly all on metals, had a median error of 26% (0.53 eV; always guessing the measured median gives 15%), too strong in 21 of 26, with the right sign in 48 of 62 changes over 0.1 eV. Whether the flat cluster of six is the lower gave the observed wetting in 50 of 59 pairs, and wrongly said 'wets' in 9 and 'does not wet' in 0, while guessing that metals alone are wetted gets 50. No nitride, silica or passivated face was among these. A search of twice the effort from another seed, on 25 random pairs of this sort, ended over 0.1 eV lower for 8 of 129 structures and as much higher for 1 (by at most 1.2 eV, or 11% of that one's binding against free atoms). It found 6 forms that the first hadn't, and missed 3. With a denser mesh (and a metal one layer thicker) or a wider sheet, the binding per atom of 12 clusters of four against free atoms moved by at most 0.09 eV (2%). Heaped less flat moved by at most 0.11 eV (10% of its mean size), but for one case whose new search missed the lowest heap, by 2.0 eV.", "doubts": ["Some of these results are doubtful; see the notes after them."], "energies_eV": {"heaped less flat, for the whole cluster (positive if flat is lower)": {"r²SCAN+rVV10": -0.12, "PBEsol": -0.09, "rev-vdW-DF2": -0.03, "HSE06+D3(BJ)": -0.13}, "binding per atom, against lone adatoms": {"r²SCAN+rVV10": 0.32, "PBEsol": 0.42, "rev-vdW-DF2": 0.31, "HSE06+D3(BJ)": -0.12}, "binding of the last atom, against a lone adatom": {"r²SCAN+rVV10": 0.64, "PBEsol": 0.84, "rev-vdW-DF2": 0.63, "HSE06+D3(BJ)": -0.24}, "binding per atom, against free atoms": {"r²SCAN+rVV10": 0.66, "PBEsol": 0.74, "rev-vdW-DF2": 0.6, "HSE06+D3(BJ)": 0.39}}, "agreement_on_the_sign": {"heaped less flat, for the whole cluster (positive if flat is lower)": "too close to tell, as a value is within 0.05 eV of zero", "binding per atom, against lone adatoms": "the methods disagree"}, "reacted_over_the_lowest_intact_in_r²SCAN+rVV10_eV": -1.47, "structures_in_r²SCAN+rVV10": {"surface_cell_ang": [[12.86, 0.0], [-2.05, 12.69]], "flat": {"shape": "a line", "raised_atoms": 0, "distances_between_neighbours_ang": [2.61], "each_atom's_nearest_in_the_slab_ang": ["O 2.34, H 2.41", "H 2.67"], "heights_over_the_clean_slab's_highest_atom_but_H_ang": [-1.08, -1.22], "largest_move_of_a_slab_atom_but_H_ang": 0.68, "bader_charge_e": 0.24, "atoms'_Hirshfeld_moments_muB": [4.9, 4.8], "moment_of_the_cell_muB": 10.0, "highest_filled_and_lowest_empty_level_on_the_mesh_from_the_vacuum_eV": [-2.74, -1.91], "binding_within_the_cluster_lifted_off_and_frozen_eV": 0.6, "binding_of_that_frozen_cluster_to_the_slab_eV": 0.6, "distance_to_its_periodic_image_ang": 10.6, "atoms_from_its_middle_ang": ["Mn 1.16 -0.59 0.07", "Mn -1.16 0.59 -0.07"], "nearest_slab_atoms_ang": ["O 1.70 -0.24 -2.18", "H 1.21 0.60 -2.03", "H -0.73 3.22 0.12", "H -0.57 -2.72 0.13", "H 0.17 -3.05 -1.44", "H 1.95 2.22 1.23", "H 3.93 0.75 1.00", "H -2.79 -1.91 1.11", "O -2.06 2.91 -2.21"]}, "heaped": {"shape": "a line", "raised_atoms": 1, "distances_between_neighbours_ang": [2.61], "each_atom's_nearest_in_the_slab_ang": ["O 2.36", "H 2.60, H 2.74, H 2.80"], "heights_over_the_clean_slab's_highest_atom_but_H_ang": [-1.97, -0.31], "largest_move_of_a_slab_atom_but_H_ang": 0.49, "bader_charge_e": 0.29, "atoms'_Hirshfeld_moments_muB": [4.7, 5.0], "moment_of_the_cell_muB": 10.0, "highest_filled_and_lowest_empty_level_on_the_mesh_from_the_vacuum_eV": [-3.0, -2.03], "binding_within_the_cluster_lifted_off_and_frozen_eV": 0.61, "binding_of_that_frozen_cluster_to_the_slab_eV": 0.72, "distance_to_its_periodic_image_ang": 11.2, "atoms_from_its_middle_ang": ["Mn -0.90 0.43 -0.83", "Mn 0.90 -0.43 0.83"], "nearest_slab_atoms_ang": ["O -1.39 2.31 -2.17", "H 1.63 -0.44 -1.67", "H 0.26 -3.00 0.13", "H 2.52 1.81 1.26", "O -0.56 0.41 -3.62", "H -0.06 2.93 0.25", "H -1.72 3.19 -1.94", "Si -1.34 1.82 -3.75", "H -4.08 1.27 -0.74", "O 2.44 -0.74 -2.16", "H -2.19 -2.11 1.01"]}, "reacted": {"shape": "a line", "distances_between_neighbours_ang": [2.39], "each_atom's_nearest_in_the_slab_ang": ["O 2.20, O 2.26", "H 1.63, O 1.97"], "heights_over_the_clean_slab's_highest_atom_but_H_ang": [-2.17, -1.42], "slab_bonds_parted": {"H–O": 1}, "largest_move_of_a_slab_atom_but_H_ang": 1.17, "bader_charge_e": 1.41, "atoms'_Hirshfeld_moments_muB": [5.0, -3.3], "moment_of_the_cell_muB": 2.0, "highest_filled_and_lowest_empty_level_on_the_mesh_from_the_vacuum_eV": [-2.32, -1.54], "distance_to_its_periodic_image_ang": 10.7, "atoms_from_its_middle_ang": ["Mn 1.10 -0.29 -0.38", "Mn -1.10 0.29 0.38"], "nearest_slab_atoms_ang": ["H -1.24 0.04 1.98", "O -0.60 0.51 -1.51", "H -2.75 1.55 1.07", "O 2.70 1.21 -0.95", "H -2.61 1.67 -0.73", "C -2.85 2.21 0.19", "H -2.42 -1.94 0.92", "H -1.99 -2.10 -0.79", "H 0.16 2.64 1.38", "H 1.66 1.27 1.96", "O 2.65 -2.55 -1.59", "H 4.09 -0.93 0.50", "C -2.57 -2.55 0.03", "O -0.12 -1.44 -3.15", "H 0.27 -3.46 -0.18", "H 3.43 -2.53 -1.04", "Si -0.93 -0.04 -2.98", "C 2.72 1.52 1.92", "Si 2.87 1.62 -2.54"]}}, "states_in_HSE06+D3(BJ)": {"flat": {"moment_of_the_cell_muB": 10.0, "highest_filled_and_lowest_empty_level_on_the_mesh_from_the_vacuum_eV": [-2.87, -1.52]}, "heaped": {"moment_of_the_cell_muB": 10.0, "highest_filled_and_lowest_empty_level_on_the_mesh_from_the_vacuum_eV": [-3.13, -1.56]}, "clean slab": {"band_edges_from_the_vacuum_on_a_2x2_mesh_through_Gamma_eV": [-7.51, -0.78]}, "D3's_part_of_heaped_less_flat_which_can_jump_with_coordination_eV": 0.05}, "lone_adatom": {"binding_against_the_free_atom_eV": {"r²SCAN+rVV10": 0.34, "PBEsol": 0.32, "rev-vdW-DF2": 0.29, "HSE06+D3(BJ)": 0.51}, "in_r²SCAN+rVV10": {"each_atom's_nearest_in_the_slab_ang": ["O 2.36, H 2.71, H 2.71"], "heights_over_the_clean_slab's_highest_atom_but_H_ang": [-1.77], "largest_move_of_a_slab_atom_but_H_ang": 0.23, "bader_charge_e": 0.21, "atoms'_Hirshfeld_moments_muB": [5.0], "moment_of_the_cell_muB": 5.0, "highest_filled_and_lowest_empty_level_on_the_mesh_from_the_vacuum_eV": [-3.52, -1.86]}}, "free_atom's_unpaired_electrons": {"r²SCAN+rVV10": 5.0, "PBEsol": 5.0, "rev-vdW-DF2": 5.0, "HSE06+D3(BJ)": 5.0}, "clean_slab_in_r²SCAN+rVV10": {"band_edges_from_the_vacuum_on_a_2x2_mesh_through_Gamma_eV": [-6.86, -0.93]}, "notes_on_the_results": {"doubts": ["The lone adatom lies 1.8 Å below the slab's highest atom but H, and so in the surface or a hollow of it.", "Under the flat cluster, a slab atom over 4.5 Å away moved by 0.7 Å, so its energy may include a change of the surface itself.", "An atom of the flat cluster lies 1.2 Å below the slab's highest atom but H, and so in the surface or a hollow of it.", "An atom of the heaped cluster lies 2.0 Å below the slab's highest atom but H, and so in the surface or a hollow of it.", "With 2 Mn a reacted structure lies lower in r²SCAN+rVV10, so the intact ones that the energies use are only metastable.", "The program questioned the state or energy of the flat cluster in HSE06+D3(BJ) (dispersion_reference_change) and the heaped cluster in HSE06+D3(BJ) (dispersion_reference_change)."]}, "run_times": ["relaxations with a learned potential, and not DFT, 5 runs (161 to 162 atoms): 1 to 13 s each on one shared H100.", "search for a cluster's structures on the learned potential PET-MAD-S v1.6.0, 2 runs (161 to 162 atoms): 788 to 1,981 s each on 8 vCPUs (AMD EPYC, Intel Xeon).", "search for a cluster's structures on the learned potential PET-OMat-S v1.0.0, 2 runs (161 to 162 atoms): 774 to 1,941 s each on 8 vCPUs (AMD EPYC, Intel Xeon).", "r²SCAN+rVV10 points of a first look at a cluster (first steps chosen on PET-MAD-S v1.6.0, corrected to them), in the DFT code, 18 runs (161 to 162 atoms): 25 to 44 s each on one H100.", "r²SCAN+rVV10 points of a first look at a cluster (first steps chosen on PET-OMat-S v1.0.0, corrected to them), in the DFT code, 16 runs (161 to 162 atoms): 24 to 45 s each on one H100.", "r²SCAN+rVV10 points of a first look at a cluster, in the DFT code, 6 runs (161 to 162 atoms): 14 to 17 s each on one H100.", "r²SCAN+rVV10 points that relax a cluster (first steps chosen on PET-OMat-S v1.0.0, corrected to them), in the DFT code, 6 runs (161 to 162 atoms): 49 to 112 s each on one H100.", "r²SCAN+rVV10 points that relax a cluster, in the DFT code, 6 runs (161 to 162 atoms): 9 to 44 s each on one H100.", "r²SCAN+rVV10 points that relax a cluster (first steps chosen on PET-MAD-S v1.6.0, corrected to them), in the DFT code (162 atoms): 71 s on one H100.", "r²SCAN+rVV10 points that relax a cluster, with the search for lower states (first steps chosen on PET-OMat-S v1.0.0, corrected to them), in the DFT code, 3 runs (162 atoms): 83 to 103 s each on one H100.", "r²SCAN+rVV10 points that relax a cluster, with the search for lower states, in the DFT code, 2 runs (161 to 162 atoms): 23 to 32 s each on one H100.", "r²SCAN+rVV10 points that relax a cluster, with the search for lower states (first steps chosen on PET-MAD-S v1.6.0, corrected to them), in the DFT code (162 atoms): 57 s on one H100.", "search for a cluster's structures at the lone adatom's depth, on the learned potential PET-MAD-S v1.6.0, 3 runs (162 atoms): 281 to 513 s each on 16 vCPUs (AMD EPYC, Intel Xeon).", "search for a cluster's structures at the lone adatom's depth, on the learned potential PET-OMat-S v1.0.0, 3 runs (162 atoms): 320 to 464 s each on 16 vCPUs (AMD EPYC).", "PBEsol points that relax a cluster, with the search for lower states (first steps chosen on PET-OMat-S v1.0.0, corrected to them), in the DFT code, 2 runs (162 atoms): 40 to 47 s each on one H100.", "rev-vdW-DF2 points that relax a cluster, with the search for lower states (first steps chosen on PET-OMat-S v1.0.0, corrected to them), in the DFT code, 2 runs (162 atoms): 50 to 66 s each on one H100.", "HSE06+D3(BJ) single point of a cluster on its slab, with the search for lower states, in the DFT code, 3 runs (161 to 162 atoms): 60 to 153 s each on one H100.", "r²SCAN+rVV10 single points of a cluster lifted off its slab, with the search for lower states, in the DFT code, 2 runs (2 atoms): 14 to 16 s each on one H100.", "r²SCAN+rVV10 relaxation of a clean slab (160 atoms): 491 s on 16 vCPUs (Intel Xeon).", "test of whether clusters break a slab's bonds, on the learned potential PET-MAD-S v1.6.0 (164 atoms): 745 s on 4 vCPUs (AMD EPYC).", "test of whether clusters break a slab's bonds, on the learned potential PET-OMat-S v1.0.0 (164 atoms): 415 s on 4 vCPUs (Intel Xeon).", "drawing of a cluster's random starts, 14 runs (161 to 166 atoms): 2 to 5 s each on 4 vCPUs (AMD EPYC).", "PBEsol relaxation of a clean slab, 2 runs (160 atoms): 266 to 339 s each on 16 vCPUs (Intel Xeon).", "PBEsol points that relax a cluster, with the search for lower states, in the DFT code (161 atoms): 29 s on one H100.", "rev-vdW-DF2 relaxation of a clean slab, 2 runs (160 atoms): 228 to 1,029 s each on 16 vCPUs (AMD EPYC, Intel Xeon).", "rev-vdW-DF2 points that relax a cluster, with the search for lower states, in the DFT code (161 atoms): 29 s on one H100.", "r²SCAN+rVV10 single point of a clean slab, with the search for lower states, in the DFT code (160 atoms): 132 s on 16 vCPUs (AMD EPYC).", "r²SCAN+rVV10 states of a free atom in the DFT code (1 atoms): 38 s on 8 vCPUs (AMD EPYC).", "r²SCAN+rVV10 single point of a clean slab, for its band edges, in the DFT code (160 atoms): 9 s on one H200.", "PBEsol single point of a clean slab, with the search for lower states, in the DFT code (160 atoms): 150 s on 16 vCPUs (AMD EPYC).", "PBEsol states of a free atom in the DFT code (1 atoms): 24 s on 8 vCPUs (Intel Xeon).", "rev-vdW-DF2 single point of a clean slab, with the search for lower states, in the DFT code (160 atoms): 121 s on 16 vCPUs (AMD EPYC).", "rev-vdW-DF2 states of a free atom in the DFT code (1 atoms): 78 s on 8 vCPUs (Intel Xeon).", "HSE06+D3(BJ) single point of a clean slab, with the search for lower states, in the DFT code (160 atoms): 59 s on one H200.", "HSE06+D3(BJ) states of a free atom in the DFT code (1 atoms): 58 s on 8 vCPUs (Intel Xeon).", "HSE06+D3(BJ) single point of a clean slab, for its band edges, in the DFT code (160 atoms): 12 s on one H200."]}